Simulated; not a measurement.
{"property": "the binding of an adsorbed atom to a step, and its effect on the step's energy", "crystal": "fcc Ir", "terrace": "(111)", "step": "the B step (close-packed, with a triangular microfacet)", "guest": "Cl", "series": ["Adsorbed atoms at the B step (close-packed, with a triangular microfacet) on Ir(111), by the guest", "Cl adsorbed at steps, by the surface and its step"], "method": "Plane-wave PAW DFT in VASP 6.6.1, in r²SCAN+rVV10, PBEsol and RPBE, with the datasets Cl and Ir (made for PBE), a cutoff of 400 eV and 0.3 eV of first-order Methfessel–Paxton smearing, from which the energies are extrapolated to none. In rVV10, b is 11.95. PBEsol relaxed the atoms, keeping their symmetry, until no force passed 0.020 eV/Å, with rough real-space projectors and 8 k-points in the whole zone. Each method's energy is a single point on that structure, stretched to the method's own bulk lattice, on 18 k-points in PBEsol and as dense a mesh in the others. The runs have no spin. There is no spin–orbit, zero-point or thermal term. No reconstruction was tried, though some real faces and edges have one. The slab is a (332) vicinal face of 81 atoms, about 5 layers thick with its lowest 39 atoms held, whose terraces are 12.5 Å wide. It has one guest in each 8.1 Å along the steps. All sites share that cell and k-mesh, and the single points have a dipole correction.", "definitions": "The guest was relaxed from 4 hollow, bridge and top sites in the terrace's middle, and from 7 at the step: the hollows beside its edge or its foot, which is the lower terrace's first bare row, and the edge's bridges and tops. Starts that ended alike are listed once, and one that slid to a repeat of a terrace's site nearer to a step is left out, though it can lie lower. Up to three sites at each place, within 0.15 eV of its lowest, then had each method's single point. No vibrations were calculated, so some sites may be saddles. Sites under the surface, at kinks or in place of a host's atom weren't tried, and may lie lower. The binding is the lowest energy in the terrace's middle less the lowest at the step, so a positive one means that the guest gathers at steps. The ratio of occupancies is the Boltzmann factor of that alone, for dilute guests in equilibrium. The change in the step's energy is for moving one guest from the terraces to each 8.1 Å of step. Distances are PBEsol's, with the edge and the terrace's plane taken at the unrelaxed sites, and neighbours' coordinates are along the step, across it towards the lower terrace, and up from the terrace. A change in the work function is from the clean slab's, is converged only to about 0.04 eV, and is left out where a run's density hadn't settled enough for that.", "known_errors": "This method missed our check against 30 observations of whether a guest gathers at steps, which asked it to beat always guessing steps. The sign of r²SCAN+rVV10's binding was right in 27 of the 29 that it was run on, and PBEsol's and RPBE's in 28 of 30, exactly as many as by that guess. Every wrong sign was that of a binding within about 0.06 eV of zero, and r²SCAN+rVV10's for Fe in Pt compared unlike magnetic states. The test is weak: only two of the observed guests stay on terraces, several were seen as rows and not as single atoms, and it doesn't test the binding's size. Those counts are for our usual k-mesh. On a denser one, r²SCAN+rVV10's binding of S on Cu(100) goes from just under zero to 0.02 eV, which makes that sign wrong too. The cell's size is the largest numerical error that we found. In PBEsol tests of guests on Cu, Mo and Ru, terraces about 1.5 times as wide moved the binding by 0.01 to 0.12 eV, which is 5 to 40% of those over 0.1 eV. From five to seven layers, that of Cu in Mo ranged from 0.30 to 0.35 eV. From five to eight, that of In in Cu fell from 0.13 to 0.09 eV, though on a denser k-mesh only from 0.11 to 0.10. Denser meshes moved four guests' bindings by at most 0.02 eV (17%), but that of S on a thinner slab of Cu(100) from 0.03 to 0.06 eV. For 40 guests on Cu and Ag that we chose for their sensitivity to the mesh, one 1.4 times as dense each way as our usual one moved the bindings by a median of 0.03 eV and by at most 0.05 eV, and those over 0.1 eV by 4 to 30%. On Al, a mesh 1.7 times as dense each way as our usual one moved them by up to 0.05 eV, which took that of Ag from 0.25 to 0.20 eV (20%). Relaxing in each method moved those of In and O on Cu, which have no spin, by under 0.01 eV (5%). In r²SCAN+rVV10 it lowered that of Mo in Cu, whose moment differs between methods, by 0.03 eV (19%). Randomly moved starts found no lower site in four cases.", "binding_to_the_step_eV": {"r²SCAN+rVV10": 0.57, "PBEsol": 0.58, "RPBE": 0.65}, "agreement": "The methods agree on its sign, and their range is 13% of their mean.", "lowest_at_the_step": {"r²SCAN+rVV10": "site 4", "PBEsol": "site 4", "RPBE": "site 4"}, "check_of_the_k_mesh": "On the relaxations' mesh, which is about 1.5 times as coarse each way, PBEsol's binding changes by -17 meV (3%), and its energies relative to the terrace by up to 17 meV. The values' own mesh usually errs by much less.", "log10_of_the_ratio_of_the_best_step_site's_occupancy_to_the_best_terrace_site's": {"25 °C": {"r²SCAN+rVV10": 9.6, "PBEsol": 9.8, "RPBE": 10.9}, "200 °C": {"r²SCAN+rVV10": 6.1, "PBEsol": 6.2, "RPBE": 6.9}, "400 °C": {"r²SCAN+rVV10": 4.3, "PBEsol": 4.4, "RPBE": 4.8}}, "change_in_the_step's_energy_at_this_coverage_meV_per_ang": {"r²SCAN+rVV10": -70, "PBEsol": -71, "RPBE": -78}, "clean_step_energy_from_thicker_slabs_meV_per_ang": {"r²SCAN+rVV10": 237, "PBEsol": 239, "RPBE": 188}, "sites": [{"site": 1, "place": "on the terrace, in an fcc hollow", "nearest_atoms": "3 Ir of the terrace at 2.45 to 2.47 Å", "above_the_terrace's_plane_ang": 1.81, "energy_relative_to_the_lowest_on_the_terrace_eV": {"r²SCAN+rVV10": 0.0, "PBEsol": 0.0, "RPBE": 0.0}, "neighbours_from_the_guest_ang": ["Ir 1.40 0.79 -1.85", "Ir -1.40 0.79 -1.85", "Ir 0.00 -1.64 -1.85"]}, {"site": 2, "place": "on the terrace, in an hcp hollow", "nearest_atoms": "3 Ir of the terrace at 2.46 to 2.48 Å", "above_the_terrace's_plane_ang": 1.86, "energy_above_this_place's_lowest_in_the_relaxations_eV": {"PBEsol": 0.19}}, {"site": 3, "place": "on the terrace", "nearest_atoms": "1 Ir of the terrace at 2.29 Å", "above_the_terrace's_plane_ang": 2.27, "energy_above_this_place's_lowest_in_the_relaxations_eV": {"PBEsol": 0.39}}, {"site": 4, "place": "at the step", "nearest_atoms": "2 Ir of the edge at 2.34 Å", "beyond_the_edge_ang": 0.89, "above_the_edge_ang": 1.54, "energy_relative_to_the_lowest_on_the_terrace_eV": {"r²SCAN+rVV10": -0.57, "PBEsol": -0.58, "RPBE": -0.65}, "change_in_the_work_function_eV": {"PBEsol": 0.02}, "neighbours_from_the_guest_ang": ["Ir 1.39 -1.01 -1.59", "Ir -1.39 -1.01 -1.59"]}, {"site": 5, "place": "at the step", "nearest_atoms": "1 Ir of the edge at 2.24 Å", "beyond_the_edge_ang": 1.04, "above_the_edge_ang": 1.88, "energy_above_this_place's_lowest_in_the_relaxations_eV": {"PBEsol": 0.41}}, {"site": 6, "place": "at the step", "nearest_atoms": "1 Ir of the edge at 2.40 Å and 1 Ir of the terrace at 2.49 Å", "beyond_the_edge_ang": 2.35, "above_the_edge_ang": 0.21, "energy_above_this_place's_lowest_in_the_relaxations_eV": {"PBEsol": 0.48}}, {"site": 7, "place": "at the step, in an hcp hollow", "nearest_atoms": "1 Ir of the edge at 2.40 Å and 2 Ir of the terrace at 2.55 Å", "beyond_the_edge_ang": -1.47, "above_the_edge_ang": 1.88, "energy_above_this_place's_lowest_in_the_relaxations_eV": {"PBEsol": 0.61}}], "clean_slab_in_PBEsol": {"work_function_eV": 5.41, "atom_of_the_terrace": {"neighbours_within_3.3_ang": 9, "filled_d_states'_centre_relative_to_the_Fermi_level_eV": -3.15}, "atom_of_the_foot": {"neighbours_within_3.3_ang": 11, "filled_d_states'_centre_relative_to_the_Fermi_level_eV": -3.54}, "atom_of_the_edge": {"neighbours_within_3.3_ang": 7, "filled_d_states'_centre_relative_to_the_Fermi_level_eV": -2.91}}, "bulk_lattices_ang": {"r²SCAN+rVV10": {"a": 3.848}, "PBEsol": {"a": 3.835}, "RPBE": {"a": 3.888}}, "run_times": ["r²SCAN+rVV10 fit of a bulk lattice, in VASP (1 atoms): 113 s on 16 vCPUs (AMD EPYC).", "PBEsol fit of a bulk lattice, in VASP (1 atoms): 34 s on 16 vCPUs (AMD EPYC).", "RPBE fit of a bulk lattice, in VASP (1 atoms): 33 s on 16 vCPUs (AMD EPYC).", "PBEsol relaxation of a slab, in VASP (27 atoms): 611 s on 16 vCPUs (AMD EPYC).", "PBEsol relaxation of a slab, in VASP, 11 runs (82 atoms): 403 to 4,532 s each on 32 vCPUs (AMD EPYC, Intel Xeon).", "PBEsol relaxation of a slab, in VASP, which ended unfinished, 5 runs (82 atoms): 895 to 2,252 s each on 32 vCPUs (AMD EPYC, Intel Xeon).", "PBEsol single point of a slab, in VASP, 4 runs (81 to 82 atoms): 1,035 to 1,334 s each on 32 vCPUs (AMD EPYC).", "r²SCAN+rVV10 single point of a slab, in VASP, 2 runs (82 atoms): 1,642 to 1,722 s each on 32 vCPUs (AMD EPYC).", "RPBE single point of a slab, in VASP, 2 runs (82 atoms): 1,339 to 1,517 s each on 32 vCPUs (AMD EPYC)."]}